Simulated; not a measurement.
{"film": "amorphous In–W oxide (In:W = 14:1)", "defect": "an oxygen vacancy", "series": "Oxygen vacancies in amorphous In–W oxide (In:W = 14:1), from site to site", "method": "Plane-wave PAW DFT in our DFT code, at the one k-point (¼, ¼, ¼) and at the film's own fixed lattice. r²SCAN found the structures, with the middle of a smooth cutoff at 330 eV in the searches and then at 540 eV. HSE06, DD-PBE0 and HISS are single points at those structures, at 510 eV. DD-PBE0 has 1/ε∞ = 0.24 of exact exchange, by the film's calculated ε∞, and HISS is a double range-separated hybrid. An even number of electrons was relaxed without spin, and then tested for a lower magnetic state in r²SCAN, but in the hybrids' single points only at saddles with a narrow gap, and where W has about a fifth or more of r²SCAN's highest filled level. \"HSE06, relaxed\" is no single point, but has each structure converged again in HSE06. At each charge DFT relaxed starting structures about the site, and for a full shell that stayed there a learned potential proposed more. The lowest form at the site was taken, which needn't be the lowest in the cell. Where hops were searched, it then settled, step by step, into any lower minimum that it reaches with its electrons kept, either over less than 0.2 eV or, if that minimum is no hop away, by a way no higher than its lowest hop. Values are for the settled form unless they say otherwise. No search was made for single electrons on one or two W ions, which r²SCAN may not hold. A vacancy lies at that O site of the perfect film which is left over when all O are matched to those by the least movement, so it can move while trapped electrons stay on some of the same metals. An ionised one often settles at another site, and its main level then includes that move. Annealing, which wasn't done, would let an ionised one find lower sites and the glass close up further about it, and so raise its levels. Where no other start held two electrons, some moved metals or an O by 1 to 3 Å to make room for them, and how fast such a form arises is unknown. A hop moves an O or H by over 1.5 Å to another site, or changes what an H is bonded to. It keeps any trapped electrons at every minimum and saddle on its way, and in r²SCAN has a barrier back of at least 0.15 eV. Its barrier is r²SCAN's highest saddle over the start, with no zero-point energy or correction for images. Where it has several, those within 0.1 eV of that one were tested too, and some lower ones, as where its prefactor is large. Its rate adds the waiting time over any of them that lengthens the wait by a quarter or more in some method. An untested one may still be the slowest. A rate is along that one way, and counts no time in any minimum but the start. A hop's end may fall further. A single hop may be undone, so these aren't the activation energies of diffusion. Climbing-image nudged elastic bands (NEBs) ran towards the likeliest neighbouring minima. A saddle was sought at each hump, and any that converged was relaxed down both sides, until saddles, or NEBs with no hump, joined the two ends, or a few rounds had run. The lowest hops found are given, with each sort of end in turn. Rates are from harmonic transition-state theory with quantum modes and no thermal expansion, times Skodje and Truhlar's tunnelling factor for a parabolic barrier. A prefactor is one saddle's rate divided by exp(−barrier/kT), so it includes the zero-point energy, which the barrier leaves out. Every method's rate has r²SCAN's prefactor, in which any other mode within 15 cm⁻¹ of zero counts as 15. The modes are the whole cell's, at the lower cutoff. Structures and charges are r²SCAN's. A metal counts as bonded to O and to H within 2.65 and 2.45 Å for In and 2.55 and 2.25 Å for W. A bond to O is broken or made if it passes that by 0.15 Å on both sides. Coordinates are in Å from the O, the vacant site, the H or the middle of two H.", "film's_making": "The film is modelled by 6 cubic and periodic cells of 156 atoms, with no surface and no hydrogen of their own. They're fully oxidised (In at +3, W at +6), so no cation dopes them, and they have no carriers. A learned potential cooled each from a melt, at 30 K/ps from 1,900 to 700 K, at no pressure. Its cations began mixed at random, and cells so small can't show whether they would separate. 1 more of this film's cells was dropped for beginning to crystallise. r²SCAN relaxed the cells to zero pressure, though a cube keeps a shear stress, mostly of 1 to 2 GPa, and aged them: it put a vacancy (neutral, and +2) or a proton at each O, or a hydride beside each metal atom, relaxed, undid that and relaxed again, and kept forms that were over 0.04 eV lower with no O–O or metal–metal bond. A wider search can still find lower ones. A sputtered or ALD film isn't made so, and its structure may differ.", "known_errors": "A random sample of defects was repeated, across some tens of amorphous oxides of In or Sn with various other cations. At the same structures, 55 r²SCAN barriers differed in VASP by 0.04 eV (root mean square; 5% of their mean). Against the RPA at the same structures, 227 barriers differed by 14% of their mean in r²SCAN, 8% in HSE06, 7% in DD-PBE0 and 18% in HISS (root mean squares). On average r²SCAN's were 7% lower, and HISS's 7% higher. The following tests are of the same methods in amorphous In–Ga–Zn oxides, and not in this film. At 34 sites r²SCAN's search was repeated with twice the effort and another seed. Of their 50 lowest barriers, 37 stayed within 0.05 eV. The rest moved by a median of 24%, and three several-fold, mostly as the defect began in another form. At the full cutoff and with opposite finite differences, 12 hops' r²SCAN prefactors moved by 0.08 of a decade (root mean square; 20%), but the harmonic approximation itself wasn't tested. Converged again in cells eight times as large, in r²SCAN at the lower cutoff, 61 barriers moved by 0.10 eV (root mean square; 12% of their mean), and most where the defect rearranges the film widely. Nine more had saddles whose filled level lay over r²SCAN's conduction edge or within 0.3 eV of it, and at least four of those ionised. Even with their electrons kept at the defect, the nine fell by 25% on average (17% in HSE06 at those structures), and two by over 75%. ", "lab_check": "Nothing that this method gives for defects in this film has been checked against measurements. Against six measured amorphous oxides with Sn or Mg, HSE06's gaps were on average 31% too narrow, and HISS's and DD-PBE0's 12 and 15% off (root mean squares). What follows is of the same method in oxides of In, Ga and Zn alone. We found no measured barrier or rate that is known to be this defect's, so these values are unchecked. Models of films' anneals and transistors' drift that were built on like calculations have missed their tests against measurements.", "cell": {"atoms": "In56 W4 O96", "side_Å": 12.72, "film's_density_g/cm³": 7.04}, "site": "cell 2, site 102 (In4), an O that was chosen at random, apart from its cell's others", "charges": [{"charge": "+2", "start": {"vacant_O_site_in_the_perfect_film,_which_isn't_the_chosen_one": {"its_metals_(and_how_many_O_each_has)": "In at 2.14 Å (6 O), In at 2.18 Å (6 O), In at 2.28 Å (7 O), In at 2.43 Å (6 O)", "Bader_charge_e": -1.3, "electron's_potential_energy_over_the_mean_at_O_eV": 0.58}}, "search": "20 relaxations at neighbouring places, 29 NEBs and 22 saddles", "hops": [{"hop": "the vacancy moves", "saddles_on_the_way": 1, "film's_change": {"furthest_move": "O by 1.95 Å", "move_over_0.5_Å": "7 O and 3 In", "bonds_broken": "9 In–O", "bonds_made": "10 In–O"}, "saddle": {"its_unstable_mode_moves_most": "O", "moving_O's_metals": "In at 2.06 Å (6 O), In at 2.09 Å (5 O), In at 2.15 Å (7 O)", "atoms_within_3.5_Å_of_the_moving_O_xyz": "O 0.00 0.00 0.00; In 1.69 -0.22 -1.15; In -1.61 -0.74 1.11; In -0.75 1.96 -0.43; O -2.08 1.25 1.35; O 0.92 1.76 -1.96; O -2.05 0.67 -1.82; In -1.27 -1.38 -2.14; O -0.20 -1.75 2.28; O 1.37 2.54 0.69; O 2.87 -0.54 0.73; O 0.72 -1.19 -2.69; O -2.12 -2.15 -0.33; In 2.16 1.06 1.94; O 0.26 0.85 3.07", "imaginary_wavenumber_cm⁻¹": 62}, "end": {"metals_about_the_emptied_site": "In4"}, "end_over_the_start_eV": {"r²SCAN": 0.1, "HSE06": 0.23, "DD-PBE0": 0.22, "HISS": 0.28, "HSE06, relaxed": 0.21}, "barrier_eV": {"r²SCAN": 0.47, "HSE06": 0.53, "DD-PBE0": 0.52, "HISS": 0.51, "HSE06, relaxed": 0.51}, "barrier's_range_across_methods": {"eV": 0.06, "percent_of_their_mean": 11}, "zero-point_change_eV": -0.04, "rates": {"100 °C": {"prefactor_THz": 480.0, "log10_of_the_rate_per_second": {"r²SCAN": 8.3, "HSE06": 7.6, "DD-PBE0": 7.6, "HISS": 7.8, "HSE06, relaxed": 7.7}, "range_in_decades": 0.8}, "250 °C": {"prefactor_THz": 440.0, "log10_of_the_rate_per_second": {"r²SCAN": 10.1, "HSE06": 9.6, "DD-PBE0": 9.6, "HISS": 9.7, "HSE06, relaxed": 9.7}, "range_in_decades": 0.6}, "400 °C": {"prefactor_THz": 430.0, "log10_of_the_rate_per_second": {"r²SCAN": 11.1, "HSE06": 10.7, "DD-PBE0": 10.7, "HISS": 10.8, "HSE06, relaxed": 10.8}, "range_in_decades": 0.4}}}, {"hop": "the vacancy moves", "saddles_on_the_way": 3, "film's_change": {"furthest_move": "O by 2.43 Å", "move_over_0.5_Å": "11 O and 6 In", "bonds_broken": "13 In–O", "bonds_made": "16 In–O"}, "saddle": {"its_unstable_mode_moves_most": "O", "moving_O's_metals": "In at 2.03 Å (6 O), In at 2.09 Å (5 O), In at 2.22 Å (5 O)", "atoms_within_3.5_Å_of_the_moving_O_xyz": "O 0.00 0.00 0.00; In 0.69 -0.30 -1.89; In 0.79 1.34 1.38; In -2.10 -0.72 0.00; O -0.75 -2.16 -1.42; O 1.21 -0.56 2.42; In 1.68 -1.96 0.99; O -1.44 -1.75 1.65; O 0.24 2.81 -0.04; O -0.92 0.91 2.59; In -1.71 2.16 -1.16; O 2.08 -1.79 -1.20; O -2.70 1.20 0.49; O -0.05 1.72 -2.53; W -0.75 -0.84 3.16; O 2.55 0.86 -2.08", "imaginary_wavenumber_cm⁻¹": 81}, "end": {"metals_about_the_emptied_site": "In4"}, "end_over_the_start_eV": {"r²SCAN": 0.81, "HSE06": 0.96, "DD-PBE0": 0.95, "HISS": 1.05, "HSE06, relaxed": 0.96}, "barrier_eV": {"r²SCAN": 1.04, "HSE06": 1.13, "DD-PBE0": 1.13, "HISS": 1.19, "HSE06, relaxed": 1.13}, "barrier's_range_across_methods": {"eV": 0.15, "percent_of_their_mean": 13}, "zero-point_change_eV": -0.03, "rates": {"100 °C": {"prefactor_THz": 17.0, "log10_of_the_rate_per_second": {"r²SCAN": -0.8, "HSE06": -2.1, "DD-PBE0": -2.0, "HISS": -2.9, "HSE06, relaxed": -2.0}, "range_in_decades": 2.0}, "250 °C": {"prefactor_THz": 16.0, "log10_of_the_rate_per_second": {"r²SCAN": 3.2, "HSE06": 2.3, "DD-PBE0": 2.4, "HISS": 1.7, "HSE06, relaxed": 2.3}, "range_in_decades": 1.4}, "400 °C": {"prefactor_THz": 15.0, "log10_of_the_rate_per_second": {"r²SCAN": 5.4, "HSE06": 4.7, "DD-PBE0": 4.8, "HISS": 4.3, "HSE06, relaxed": 4.7}, "range_in_decades": 1.1}}}, {"hop": "the vacancy moves", "saddles_on_the_way": 1, "film's_change": {"furthest_move": "O by 2.50 Å", "move_over_0.5_Å": "11 O and 6 In", "bonds_broken": "8 In–O", "bonds_made": "9 In–O"}, "saddle": {"its_unstable_mode_moves_most": "O", "moving_O's_metals": "In at 2.08 Å (5 O), In at 2.12 Å (6 O), In at 2.15 Å (6 O)", "atoms_within_3.5_Å_of_the_moving_O_xyz": "O 0.00 0.00 0.00; In -1.30 -1.10 1.20; In -1.11 1.77 -0.36; In 1.90 -0.83 0.57; O 0.45 -2.28 1.09; O -2.29 0.91 1.34; O 0.77 2.32 -1.47; O 2.16 -1.17 -1.62; O -1.81 1.03 -2.16; In 0.38 -1.68 -2.57; O 2.94 1.03 -0.08; O -0.13 2.78 1.40; In 1.70 2.71 0.45; O 0.71 0.25 -3.40", "imaginary_wavenumber_cm⁻¹": 59}, "end": {"metals_about_the_emptied_site": "In4"}, "end_over_the_start_eV": {"r²SCAN": 0.88, "HSE06": 0.86, "DD-PBE0": 0.86, "HISS": 0.82, "HSE06, relaxed": 0.84}, "barrier_eV": {"r²SCAN": 1.1, "HSE06": 1.09, "DD-PBE0": 1.1, "HISS": 1.08, "HSE06, relaxed": 1.08}, "barrier's_range_across_methods": {"eV": 0.02, "percent_of_their_mean": 2}, "zero-point_change_eV": 0.0, "rates": {"100 °C": {"prefactor_THz": 27.0, "log10_of_the_rate_per_second": {"r²SCAN": -1.5, "HSE06": -1.3, "DD-PBE0": -1.4, "HISS": -1.2, "HSE06, relaxed": -1.2}, "range_in_decades": 0.3}, "250 °C": {"prefactor_THz": 30.0, "log10_of_the_rate_per_second": {"r²SCAN": 2.8, "HSE06": 2.9, "DD-PBE0": 2.9, "HISS": 3.0, "HSE06, relaxed": 3.1}, "range_in_decades": 0.2}, "400 °C": {"prefactor_THz": 31.0, "log10_of_the_rate_per_second": {"r²SCAN": 5.2, "HSE06": 5.3, "DD-PBE0": 5.3, "HISS": 5.4, "HSE06, relaxed": 5.4}, "range_in_decades": 0.2}}}]}, {"charge": "0", "start": {"vacant_O_site_in_the_perfect_film": {"its_metals_(and_how_many_O_each_has)": "In at 2.12 Å (6 O), In at 2.12 Å (5 O), In at 2.15 Å (7 O), In at 2.34 Å (6 O)", "Bader_charge_e": -1.27, "electron's_potential_energy_over_the_mean_at_O_eV": 0.06}, "trapped_electrons": {"of_the_highest_filled_level": "In with 3 O has 15% (and gains 0.50 e), In with 5 O has 11% (and gains 0.37 e)", "closest_of_those_metals": "In–In at 2.90 Å, against 3.26 in the perfect film"}}, "search": "14 relaxations at neighbouring places, 11 NEBs and 11 saddles", "ionising": "It can give electrons to the conduction band. In r²SCAN the lowest such way found has its top 0.00 eV over the start. That is only an upper bound, and has no rate, since the band lies well over its true edge at this k-point.", "hops": "None with a converged saddle and its electrons trapped all the way was found within about 3.5 eV, which doesn't show that there is none.", "notes": ["The search went on past any minimum in which its electrons stayed on the same two metals, or in the same lone pair of a Sn, Sb or Ge, and counted that as its own site."]}], "note_on_the_runs": "A run of rough relaxations has up to four, with the time of all and the steps of the longest.", "run_times": ["rough r²SCAN relaxations of a search, in our DFT code, 11 runs (155 atoms): 170 to 1,366 s each on 4 vCPUs (AMD EPYC, Intel Xeon).", "rough r²SCAN bands, with their saddles and descents, in our DFT code, 40 runs (155 atoms): 248 to 3,467 s each on 4 vCPUs (AMD EPYC, Intel Xeon).", "r²SCAN saddle search and single point, in our DFT code, 3 runs (155 atoms): 356 to 463 s each on 8 vCPUs (AMD EPYC).", "single points in HSE06, DD-PBE0, HISS, with the search for lower states, in our DFT code, 6 runs (155 atoms): 41 to 44 s each on one H100.", "HSE06 saddle search and single point, in our DFT code, 3 runs (155 atoms): 34 to 46 s each on one H100.", "r²SCAN relaxation and single point, in our DFT code, 4 runs (155 atoms): 317 to 690 s each on 8 vCPUs (AMD EPYC, Intel Xeon).", "HSE06 relaxation and single point, in our DFT code, 3 runs (155 atoms): 23 to 27 s each on one H100.", "the whole cell's rough r²SCAN force constants, by finite differences, in our DFT code, 4 runs (155 atoms): 151 to 178 s each on one H100."]}